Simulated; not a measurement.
{"material": "Fm-3m Ac(111) on Pna2₁ BeSiN₂(010)", "family": "metals on semiconductors and insulators", "design": {"substrate": "BeSiN2", "film": "Ac", "fit": 1}, "method": "One abrupt interface between two stoichiometric slabs in vacuum, at 0 K, with the film strained to the substrate. Indices are on the axes of each space group's standard setting. Each crystal was relaxed beforehand in r²SCAN+rVV10 in VASP. The learned potential PET-MAD ranked its faces and endings, and with D3 chose the arrangement, and but for magnetic metals and some other magnets set the film's thinning and inner displacements and each slab's far face, which DFT holds as they are. r²SCAN+rVV10 in our DFT code (PAW, 480 eV, dipole correction) relaxed up to 6 Å on each side of the interface, and the same atoms of each slab alone, for up to three pairs of endings. The values are those of the pair with the highest work of separation less the cost of its two cuts, which is the potential's less what the bare slabs gain in DFT. Band edges are those of the unstrained bulk crystals in HSE06, plus any spin–orbit shift from r²SCAN in VASP, lined up by the atoms' potentials in each slab's middle, and followed to the interface along any field there.", "check_against_measurements": {"summary": "The barriers were compared with published measurements on 249 pairs, whatever face was measured and with a pair's two barriers related by its measured gap, and were 0.45 eV off for electrons and 0.53 for holes (root mean square), with the largest misses on wide gaps. Their differences between two substrates under one metal beat predicting none, though for electrons only narrowly without the gaps of over 5 eV, but those between two metals on one substrate didn't: they were 0.44 eV off against 0.38, though 70% of those measured at 0.2 eV or more had the right sign. The works were compared with those of 62 pairs, mostly from liquid drops on ceramics or glass and then raised by 28% (the median by which the solid metals' calculated surface energies exceed their liquids' measured surface tensions), and were 0.76 J/m² too high on average, most of all on nitrides, SiC and diamond, and their differences were worse than predicting none (1.04 against 0.54 J/m²). The dipole is unchecked. Where two metals' barriers were calculated to differ by 0.65 eV or more, the measured difference was typically a third of that, so a ranking of metals is the calculation's, and may not hold in real contacts. The 25 electron barriers that were calculated at 0.6 eV or less, with 1.5 eV or more for holes, were 0.5 eV too low on average. About a fifth of the library was added after this comparison: most of its magnets, ordered alloys and semimetals, every crystal of over 24 atoms, and those with Pr, Nd or a noble gas. Eleven electron barriers with those metals, seven of them Cr's, were then 0.77 eV off, or 0.43 without Cr on BN, which was 2.2 eV too low. Three more were stopped unfinished.", "properties": {"electron barrier": {"bar": "missed, with an error in a change of substrate of 0.63 eV, against a bar of 0.40 and 1.31 for predicting no change", "least_change_taken_as_resolved": "0.65 eV"}, "hole barrier": {"bar": "missed, with an error in a change of substrate of 0.80 eV, against a bar of 0.40 and 1.71 for predicting no change", "least_change_taken_as_resolved": "0.8 eV"}}, "failed": {"a barrier's change between two metals on one substrate": "an error of 0.44 eV, against a bar of 0.40 and 0.38 for predicting no change", "work of separation": "an error in a change of 1.04 J/m², against a bar of 0.45 and 0.54 for predicting no change"}}, "known_limit": "Against measurements of liquid metals on crystals with a gap, this method's works of separation did worse than predicting no change. They are those of ideal, clean faces, and can be many times the measured ones, above all on diamond, SiC and nitrides.", "warnings": ["Nothing tests how far the two crystals would react in time, or whether this interface could be grown. Other faces, endings or oxygen contents can give very different values."], "substrate": {"formula": "BeSiN2", "space_group": "Pna2_1", "lattice_lengths_A": [4.969, 5.739, 4.672], "face": "(010)", "cells_in_the_ending": 1, "outer_planes_before_relaxing": "BeSiN₂, BeSiN₂ at 1.5 Å, BeSiN₂ at 2.9 Å", "on_the_relaxed_bare_face": "each element's outermost atom lies at a depth of 0.0 Å for N, 0.2 Å for Be and 0.2 Å for Si", "hse06_gap_eV": 6.5, "r2scan_rvv10_gap_without_spin_orbit_coupling_eV": 5.76, "spin_orbit_coupling_included": false, "bare_ionisation_energy_eV": 7.65, "bare_electron_affinity_eV": 1.14}, "film": {"formula": "Ac", "space_group": "Fm-3m", "lattice_lengths_A": [5.657, 5.657, 5.657], "face": "(111)", "cells_in_the_ending": 1, "outer_planes_before_relaxing": "Ac, Ac at 3.3 Å", "note": "The lattice lengths are the unstrained crystal's, and the bare levels the strained film's.", "bare_work_function_eV": 3.14}, "fit": "5 cells of Ac(111) on 3 of BeSiN₂(010), with [1-21] along [101], in 69.7 Å² and 164 atoms; the film is strained by +4.0% and −3.3% in the plane and −0.2% along its normal", "values": {"electron_barrier_eV": 3.28, "hole_barrier_eV": 3.22, "work_of_separation_J_per_m2": 2.31, "shortest_distance_across_A": 2.44, "interface_dipole_eV": -1.28}, "standard_errors": {"work_of_separation_J_per_m2": 0.04, "electron_barrier_eV": 0.03, "hole_barrier_eV": 0.03, "interface_dipole_eV": 0.08, "shortest_distance_across_A": 0.01}, "definitions": {"electron_barrier_eV": "The substrate's conduction edge less the Fermi level.", "hole_barrier_eV": "The Fermi level less the substrate's valence edge.", "work_of_separation_J_per_m2": "The energy to part the interface into two relaxed slabs, with the film still strained.", "shortest_distance_across_A": "The shortest distance between an atom of the substrate and one of the film.", "interface_dipole_eV": "How far joining raises the film's levels against the substrate's, from where a common vacuum level puts them.", "standard_errors": "Rough allowances for tied endings, a field in a slab, charge in r²SCAN's bands or a semimetal's gap on the k-mesh. They aren't statistical, and leave out the method's own error."}, "search": ["the learned potential PET-MAD, with D3's dispersion, relaxed 32 placings of 2 pairs of endings, and has a work of separation of 2.40 J/m² for this one", "BeSiN₂ ends, before relaxing and in one cell of its face, in BeSiN₂, BeSiN₂ at 1.5 Å, BeSiN₂ at 2.9 Å"], "other_endings": ["in the same DFT with BeSiN₂ ending in another arrangement of the same planes, which ranks 0.04 J/m² behind: electron barrier 3.34 eV, hole barrier 3.16 eV, dipole −1.43 eV and work of separation 2.23 J/m², with a bare ionisation energy of 7.73 eV for BeSiN₂ and Ac–N nearest across (its joined cell's furthest atom, of Ac, moved 0.50 Å)", "another pair of endings ties with the first, in this ranking or in the potential's alone, so its values could have come first"], "bonding": "shortest distance across 2.44 Å (Ac–N, the film's atom first); contacts within 1.17 times their covalent radii and 0.7 Å of both atoms' shortest: Ac–N 8.6 per nm² at 2.44–3.09 Å, Ac–Si 5.7 per nm² at 2.97–3.12 Å, Ac–Be 2.9 per nm² at 3.18–3.22 Å", "structure": {"cell_A": [[4.672, 4.969, 0.0], [-9.344, 4.969, 0.0], [0.0, 0.0, 40.96]], "symbols": "N Si Be N N Be Si N N Si Be N N Be Si N N Si Be N N Be Si N N Si Be N N Be Si N N Si Be N N Be Si N N Si Be N N Be Si N N Si Be N N Be Si N N Si Be N N Be Si N N Si Be N N Be Si N N Si Be N N Be Si N N Si Be N N Be Si N N Si Be N N Be Si N N Si Be N N Be Si N N Si Be N N Be Si N N Si Be N N Be Si N N Si Be N N Be Si N N Si Be N N Be Si N N Si Be N N Be Si N Ac Ac Ac Ac Ac Ac Ac Ac Ac Ac Ac Ac Ac Ac Ac Ac Ac Ac Ac Ac", "substrate_atoms": 144, "positions_from_the_learned_potential_A": [[-4.09, 7.86, 6.71], [-2.49, 8.02, 6.94], [-4.77, 9.31, 6.94], [-6.37, 4.52, 6.78], [-1.75, 7.01, 8.1], [-4.67, 7.01, 8.05], [-2.33, 5.39, 8.13], [-4.08, 5.34, 8.15], [-6.42, 4.59, 9.57], [-4.67, 9.51, 9.6], [-2.34, 7.87, 9.63], [-4.1, 7.87, 9.61], [-4.11, 5.39, 11.0], [-2.33, 5.38, 11.01], [-4.67, 7.03, 11.01], [-1.75, 7.06, 11.03], [-4.08, 7.85, 12.43], [-2.33, 7.88, 12.45], [-4.67, 9.53, 12.45], [-6.44, 4.55, 12.47], [-1.77, 7.03, 13.86], [-4.67, 7.04, 13.88], [-2.33, 5.39, 13.88], [-4.08, 5.36, 13.9], [-6.42, 4.58, 15.3], [-4.67, 9.52, 15.32], [-2.33, 7.86, 15.32], [-4.11, 7.88, 15.34], [-4.11, 5.39, 16.73], [-2.33, 5.38, 16.75], [-4.67, 7.03, 16.75], [-1.75, 7.06, 16.77], [-4.08, 7.85, 18.17], [-2.33, 7.88, 18.18], [-4.67, 9.53, 18.16], [-6.44, 4.54, 18.19], [-1.77, 7.04, 19.6], [-4.67, 7.04, 19.61], [-2.33, 5.4, 19.57], [-4.08, 5.37, 19.62], [-6.41, 4.59, 21.03], [-4.66, 9.52, 21.02], [-2.32, 7.87, 21.1], [-4.09, 7.91, 21.08], [-4.07, 5.46, 22.42], [-2.44, 5.58, 22.15], [-4.69, 7.12, 22.52], [-1.72, 6.98, 22.5], [0.58, 2.9, 6.71], [2.19, 3.06, 6.94], [-0.1, 4.34, 6.94], [2.97, 4.52, 6.78], [-6.42, 7.01, 8.1], [0.0, 2.04, 8.05], [-7.0, 5.39, 8.13], [-8.75, 5.34, 8.15], [2.92, 4.59, 9.57], [0.0, 4.54, 9.6], [2.33, 2.91, 9.63], [0.57, 2.9, 9.61], [-8.78, 5.39, 11.0], [-7.01, 5.38, 11.01], [0.0, 2.06, 11.01], [-6.42, 7.06, 11.03], [0.59, 2.88, 12.43], [2.34, 2.91, 12.45], [0.0, 4.56, 12.45], [2.9, 4.55, 12.47], [-6.44, 7.03, 13.86], [0.0, 2.07, 13.88], [-7.01, 5.39, 13.88], [-8.75, 5.36, 13.9], [2.93, 4.58, 15.3], [0.0, 4.55, 15.32], [2.34, 2.89, 15.32], [0.56, 2.91, 15.34], [-8.78, 5.39, 16.73], [-7.01, 5.38, 16.75], [0.0, 2.06, 16.75], [-6.42, 7.06, 16.77], [0.59, 2.88, 18.17], [2.34, 2.91, 18.17], [0.0, 4.56, 18.17], [2.9, 4.54, 18.19], [-6.44, 7.04, 19.6], [-0.01, 2.08, 19.6], [-7.0, 5.4, 19.57], [-8.75, 5.37, 19.61], [2.93, 4.57, 21.01], [0.01, 4.57, 21.08], [2.34, 2.9, 21.05], [0.58, 2.94, 21.12], [-8.73, 5.41, 22.4], [-7.11, 5.61, 22.16], [-0.09, 2.03, 22.46], [-6.42, 7.03, 22.5], [-4.09, 2.9, 6.71], [-2.49, 3.06, 6.94], [-4.77, 4.34, 6.94], [-1.7, 4.52, 6.78], [-1.75, 2.04, 8.1], [0.0, 7.01, 8.05], [2.34, 5.39, 8.13], [0.59, 5.34, 8.15], [-1.75, 4.59, 9.57], [-4.67, 4.54, 9.6], [-2.34, 2.91, 9.63], [-4.1, 2.9, 9.61], [0.56, 5.39, 11.0], [2.34, 5.38, 11.01], [0.0, 7.03, 11.01], [-1.75, 2.09, 11.03], [-4.08, 2.88, 12.43], [-2.33, 2.91, 12.45], [-4.67, 4.56, 12.45], [-1.77, 4.55, 12.47], [-1.77, 2.06, 13.86], [0.0, 7.04, 13.88], [2.34, 5.39, 13.88], [0.59, 5.36, 13.9], [-1.75, 4.58, 15.3], [-4.67, 4.55, 15.32], [-2.33, 2.89, 15.32], [-4.11, 2.91, 15.34], [0.56, 5.39, 16.73], [2.34, 5.38, 16.75], [0.0, 7.03, 16.75], [-1.75, 2.09, 16.77], [-4.08, 2.88, 18.17], [-2.34, 2.91, 18.17], [-4.67, 4.56, 18.17], [-1.77, 4.55, 18.19], [-1.77, 2.07, 19.59], [-0.01, 7.05, 19.61], [2.33, 5.4, 19.57], [0.59, 5.37, 19.64], [-1.74, 4.59, 21.01], [-4.67, 4.58, 21.04], [-2.35, 2.93, 21.05], [-4.1, 2.95, 21.08], [0.65, 5.41, 22.47], [2.23, 5.62, 22.11], [0.01, 7.07, 22.51], [-1.79, 2.08, 22.43], [2.44, 2.68, 34.25], [-6.32, 5.46, 31.17], [0.98, 1.56, 27.97], [1.85, 3.39, 24.36], [-4.1, 4.67, 34.25], [-3.51, 2.48, 31.17], [-5.61, 3.53, 28.04], [-5.0, 5.13, 24.82], [-3.17, 8.64, 34.25], [-2.58, 6.45, 31.17], [-4.71, 7.5, 27.96], [-4.14, 9.54, 24.88], [-1.3, 1.68, 34.25], [3.96, 4.46, 31.17], [1.87, 5.44, 27.94], [-2.21, 2.46, 24.83], [-0.36, 5.66, 34.25], [0.22, 3.47, 31.17], [-1.91, 4.51, 28.11], [-1.59, 6.54, 24.98]], "relaxed_positions_A": [[-4.09, 7.86, 6.71], [-2.49, 8.02, 6.94], [-4.77, 9.31, 6.94], [-6.37, 4.52, 6.78], [-1.75, 7.01, 8.1], [-4.67, 7.01, 8.05], [-2.33, 5.39, 8.13], [-4.08, 5.34, 8.15], [-6.42, 4.59, 9.57], [-4.67, 9.51, 9.6], [-2.34, 7.87, 9.63], [-4.1, 7.87, 9.61], [-4.11, 5.39, 11.0], [-2.33, 5.38, 11.01], [-4.67, 7.03, 11.01], [-1.75, 7.06, 11.03], [-4.08, 7.85, 12.43], [-2.33, 7.88, 12.45], [-4.67, 9.53, 12.45], [-6.44, 4.55, 12.47], [-1.77, 7.03, 13.86], [-4.67, 7.04, 13.88], [-2.33, 5.39, 13.88], [-4.08, 5.36, 13.9], [-6.42, 4.58, 15.3], [-4.67, 9.52, 15.32], [-2.33, 7.86, 15.32], [-4.11, 7.88, 15.34], [-4.11, 5.39, 16.73], [-2.33, 5.38, 16.75], [-4.67, 7.03, 16.75], [-1.75, 7.06, 16.77], [-4.08, 7.85, 18.17], [-2.33, 7.87, 18.19], [-4.67, 9.53, 18.18], [-6.44, 4.54, 18.19], [-1.77, 7.04, 19.61], [-4.67, 7.04, 19.64], [-2.33, 5.4, 19.6], [-4.08, 5.37, 19.64], [-6.41, 4.59, 21.04], [-4.66, 9.51, 21.05], [-2.32, 7.87, 21.15], [-4.1, 7.89, 21.1], [-4.07, 5.46, 22.46], [-2.44, 5.61, 22.2], [-4.72, 7.14, 22.58], [-1.7, 6.99, 22.56], [0.58, 2.9, 6.71], [2.19, 3.06, 6.94], [-0.1, 4.34, 6.94], [2.97, 4.52, 6.78], [-6.42, 7.01, 8.1], [0.0, 2.04, 8.05], [-7.0, 5.39, 8.13], [-8.75, 5.34, 8.15], [2.92, 4.59, 9.57], [0.0, 4.54, 9.6], [2.33, 2.91, 9.63], [0.57, 2.9, 9.61], [-8.78, 5.39, 11.0], [-7.01, 5.38, 11.01], [0.0, 2.06, 11.01], [-6.42, 7.06, 11.03], [0.59, 2.88, 12.43], [2.34, 2.91, 12.45], [0.0, 4.56, 12.45], [2.9, 4.55, 12.47], [-6.44, 7.03, 13.86], [0.0, 2.07, 13.88], [-7.01, 5.39, 13.88], [-8.75, 5.36, 13.9], [2.93, 4.58, 15.3], [0.0, 4.55, 15.32], [2.34, 2.89, 15.32], [0.56, 2.91, 15.34], [-8.78, 5.39, 16.73], [-7.01, 5.38, 16.75], [0.0, 2.06, 16.75], [-6.42, 7.06, 16.77], [0.59, 2.88, 18.17], [2.34, 2.91, 18.18], [0.0, 4.56, 18.19], [2.9, 4.55, 18.19], [-6.44, 7.03, 19.6], [-0.0, 2.08, 19.63], [-7.0, 5.39, 19.59], [-8.75, 5.36, 19.63], [2.93, 4.58, 21.02], [0.01, 4.56, 21.1], [2.32, 2.89, 21.07], [0.56, 2.92, 21.09], [-8.73, 5.38, 22.44], [-7.11, 5.6, 22.17], [-0.04, 2.05, 22.53], [-6.46, 7.03, 22.5], [-4.09, 2.9, 6.71], [-2.49, 3.06, 6.94], [-4.77, 4.34, 6.94], [-1.7, 4.52, 6.78], [-1.75, 2.04, 8.1], [0.0, 7.01, 8.05], [2.34, 5.39, 8.13], [0.59, 5.34, 8.15], [-1.75, 4.59, 9.57], [-4.67, 4.54, 9.6], [-2.34, 2.91, 9.63], [-4.1, 2.9, 9.61], [0.56, 5.39, 11.0], [2.34, 5.38, 11.01], [0.0, 7.03, 11.01], [-1.75, 2.09, 11.03], [-4.08, 2.88, 12.43], [-2.33, 2.91, 12.45], [-4.67, 4.56, 12.45], [-1.77, 4.55, 12.47], [-1.77, 2.06, 13.86], [0.0, 7.04, 13.88], [2.34, 5.39, 13.88], [0.59, 5.36, 13.9], [-1.75, 4.58, 15.3], [-4.67, 4.55, 15.32], [-2.33, 2.89, 15.32], [-4.11, 2.91, 15.34], [0.56, 5.39, 16.73], [2.34, 5.38, 16.75], [0.0, 7.03, 16.75], [-1.75, 2.09, 16.77], [-4.08, 2.88, 18.17], [-2.34, 2.91, 18.18], [-4.67, 4.56, 18.19], [-1.77, 4.55, 18.2], [-1.77, 2.07, 19.59], [-0.0, 7.05, 19.64], [2.33, 5.4, 19.59], [0.59, 5.36, 19.65], [-1.74, 4.6, 21.04], [-4.66, 4.57, 21.08], [-2.34, 2.92, 21.08], [-4.1, 2.94, 21.09], [0.66, 5.4, 22.47], [2.24, 5.61, 22.13], [0.05, 7.08, 22.57], [-1.77, 2.06, 22.45], [2.51, 3.08, 34.5], [-6.25, 5.86, 31.42], [0.94, 1.65, 28.16], [1.93, 3.39, 24.44], [-4.03, 5.06, 34.5], [-3.45, 2.87, 31.42], [-5.63, 3.65, 28.32], [-4.86, 5.14, 24.91], [-3.1, 9.04, 34.5], [-2.51, 6.85, 31.42], [-4.67, 7.49, 28.21], [-4.07, 9.49, 24.96], [-1.23, 2.08, 34.5], [4.03, 4.86, 31.42], [1.79, 5.49, 28.11], [-2.11, 2.52, 24.82], [-0.3, 6.06, 34.5], [0.29, 3.87, 31.42], [-1.91, 4.46, 28.22], [-1.48, 6.59, 25.07]], "largest_force_eV_per_A": 0.045}, "run_times": ["structure search with the learned potential PET-MAD and D3 (164 atoms): 642 s on 16 vCPUs (AMD EPYC).", "r²SCAN+rVV10 potentials and edges of a bulk crystal in our DFT code (16 atoms): 6 s on 16 vCPUs (AMD EPYC).", "HSE06 band edges of a bulk crystal in our DFT code (16 atoms): 7 s on 16 vCPUs (AMD EPYC).", "r²SCAN+rVV10 relaxation of a slab in our DFT code, 4 runs (20 to 164 atoms): 89 to 3,654 s each on 16 vCPUs (AMD EPYC, Intel Xeon).", "r²SCAN+rVV10 single point of a slab in our DFT code, 3 runs (20 to 164 atoms): 124 to 1,961 s each on 16 vCPUs (AMD EPYC, Intel Xeon).", "r²SCAN+rVV10 relaxation of a slab in our DFT code, 2 runs (144 atoms): 114 to 131 s each on 16 vCPUs (AMD EPYC, Intel Xeon).", "r²SCAN+rVV10 single point of a slab in our DFT code, 2 runs (144 atoms): 99 to 154 s each on 16 vCPUs (AMD EPYC)."]}